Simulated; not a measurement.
{"formula": "NbBr3F6", "space_group": "P-1", "property": "Bader charges", "method": {"name": "r²SCAN+rVV10, with Bader's analysis of the density", "program": "our DFT code", "known_error": "In our tests on over 100 crystals, our DFT code's and VASP's mean charges of an element differed by 0.01 e in the median, and by about 0.3 e at most, in perchlorates, where our DFT code's match a calculation with all the electrons."}, "notes": ["Sites are numbered by element in the order of the structure's list, and are given only where an element's atoms differ by 0.05 e or more.", "A Bader charge is not an oxidation state: in a salt it's usually smaller, and in an alloy it also counts how the atoms share the space.", "Our own script averages the atoms' charges, and gives any maximum of the density on a bond between two like atoms of a non-metal or metalloid to those atoms."], "caution": "The crystal's structure or ground state is in some doubt; see the notes after the results.", "values": {"mean_charges_e": {"Nb": 3.15, "Br": 0.28, "F": -0.67}, "charges_of_unlike_sites_e": {"Br1": 0.4, "Br2": 0.22, "Br3": 0.23}, "mean_basin_volumes_Å3": {"Nb": 8.5, "Br": 30.2, "F": 15.8}}, "structure": {"cell": {"a": 5.392, "b": 7.736, "c": 10.036, "alpha": 82.18, "beta": 82.44, "gamma": 77.52}, "sites": [["Nb", "2i", 0.0616, 0.2295, 0.2003], ["Br", "2i", 0.3216, 0.1988, 0.7728], ["Br", "2i", 0.3478, 0.2288, 0.5391], ["Br", "2i", 0.4066, 0.631, 0.177], ["F", "2i", 0.034, -0.0006, 0.2854], ["F", "2i", 0.1226, 0.4607, 0.1182], ["F", "2i", 0.1444, 0.654, 0.6589], ["F", "2i", 0.2185, 0.7579, 0.8945], ["F", "2i", 0.2833, 0.1292, 0.0542], ["F", "2i", 0.3553, 0.2117, 0.2996]], "relaxed_in": "r²SCAN+rVV10", "starting_structure": "a guess, made by putting other elements into another crystal's structure, and relaxing or resizing it with learned potentials"}, "ground_state": {"method": "r²SCAN+rVV10", "program": "our DFT code", "energy_above_hull_meV_per_atom": 9, "magnetic_order": "none"}, "notes_on_the_results": {"notes": ["The basins leave out 4% of the cell, where the density is under 0.001 electrons per bohr³.", "The remaining notes are on the crystal's structure and ground state.", "In our tests on crystals of molecules, so narrow a gap in r²SCAN+rVV10 was typically 25 to 40% narrower than HSE06's."]}, "run_times": {"this_property": ["Our DFT code, r²SCAN+rVV10 single point with Bader charges (20 atoms, 105 k-points): 44 s on 16 vCPUs (Intel Xeon)."]}}